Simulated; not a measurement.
{"material": "Pnma Cr₃C(010) on Fm-3m PbSe(111)", "family": "metals on semiconductors and insulators", "design": {"substrate": "PbSe", "film": "Cr3C", "fit": 1}, "method": "One abrupt interface between two stoichiometric slabs in vacuum, at 0 K, with the film strained to the substrate. Indices are on the axes of each space group's standard setting. Each crystal was relaxed beforehand in r²SCAN+rVV10 in VASP. The learned potential PET-MAD ranked its faces and endings, and with D3 chose the arrangement, and but for magnetic metals and some other magnets set the film's thinning and inner displacements and each slab's far face, which DFT holds as they are. r²SCAN+rVV10 in our DFT code (PAW, 480 eV, dipole correction) relaxed up to 6 Å on each side of the interface, and the same atoms of each slab alone, for up to three pairs of endings. The values are those of the pair with the highest work of separation less the cost of its two cuts, which is the potential's less what the bare slabs gain in DFT. Band edges are those of the unstrained bulk crystals in HSE06, plus any spin–orbit shift, lined up by the atoms' potentials in each slab's middle, and followed to the interface along any field there. The spin–orbit shifts of PbSe are HSE06's own, on that build. They're how far the whole zone's edges move, against the mean potential, when the coupling is turned on.", "check_against_measurements": {"summary": "The barriers were compared with published measurements on 249 pairs, whatever face was measured and with a pair's two barriers related by its measured gap, and were 0.45 eV off for electrons and 0.53 for holes (root mean square), with the largest misses on wide gaps. Their differences between two substrates under one metal beat predicting none, though for electrons only narrowly without the gaps of over 5 eV, but those between two metals on one substrate didn't: they were 0.44 eV off against 0.38, though 70% of those measured at 0.2 eV or more had the right sign. The works were compared with those of 62 pairs, mostly from liquid drops on ceramics or glass and then raised by 28% (the median by which the solid metals' calculated surface energies exceed their liquids' measured surface tensions), and were 0.76 J/m² too high on average, most of all on nitrides, SiC and diamond, and their differences were worse than predicting none (1.04 against 0.54 J/m²). The dipole is unchecked. Where two metals' barriers were calculated to differ by 0.65 eV or more, the measured difference was typically a third of that, so a ranking of metals is the calculation's, and may not hold in real contacts. The 25 electron barriers that were calculated at 0.6 eV or less, with 1.5 eV or more for holes, were 0.5 eV too low on average. About a fifth of the library was added after this comparison: most of its magnets, ordered alloys and semimetals, every crystal of over 24 atoms, and those with Pr, Nd or a noble gas. Eleven electron barriers with those metals, seven of them Cr's, were then 0.77 eV off, or 0.43 without Cr on BN, which was 2.2 eV too low. Three more were stopped unfinished.", "properties": {"electron barrier": {"bar": "missed, with an error in a change of substrate of 0.63 eV, against a bar of 0.40 and 1.31 for predicting no change", "least_change_taken_as_resolved": "0.65 eV"}, "hole barrier": {"bar": "missed, with an error in a change of substrate of 0.80 eV, against a bar of 0.40 and 1.71 for predicting no change", "least_change_taken_as_resolved": "0.8 eV"}}, "failed": {"a barrier's change between two metals on one substrate": "an error of 0.44 eV, against a bar of 0.40 and 0.38 for predicting no change", "work of separation": "an error in a change of 1.04 J/m², against a bar of 0.45 and 0.54 for predicting no change"}}, "known_limit": "Against measurements of liquid metals on crystals with a gap, this method's works of separation did worse than predicting no change. They are those of ideal, clean faces, and can be many times the measured ones, above all on diamond, SiC and nitrides. Our DFT code often warns that a k-mesh, which is shifted off Γ, lacks the crystal's symmetry. For 107 bulk crystals with that warning, the HSE06 gaps were within 0.1 eV of VASP's. Its effect on the slabs is untested.", "warnings": ["Nothing tests how far the two crystals would react in time, or whether this interface could be grown. Other faces, endings or oxygen contents can give very different values."], "caution": "Some of these results are doubtful; see the notes after them.", "substrate": {"formula": "PbSe", "space_group": "Fm-3m", "lattice_lengths_A": [6.145, 6.145, 6.145], "face": "(111)", "cells_in_the_ending": 2, "outer_planes_before_relaxing": "Pb, Se₂ at 1.8 Å", "on_the_relaxed_bare_face": "each element's outermost atom lies at a depth of 0.0 Å for Pb and 1.3 Å for Se", "hse06_gap_eV": 0.15, "r2scan_rvv10_gap_without_spin_orbit_coupling_eV": 0.57, "spin_orbit_coupling_included": true, "bare_ionisation_energy_eV": 4.08, "bare_electron_affinity_eV": 3.93}, "film": {"formula": "Cr3C", "space_group": "Pnma", "lattice_lengths_A": [5.187, 6.558, 4.47], "face": "(010)", "cells_in_the_ending": 1, "outer_planes_before_relaxing": "Cr₂, Cr₂ at 0.7 Å, Cr₂C₂ at 2.0 Å", "on_the_relaxed_bare_face": "each element's outermost atom lies at a depth of 0.0 Å for Cr and 2.0 Å for C", "note": "The lattice lengths are the unstrained crystal's, and the bare levels the strained film's.", "bare_work_function_eV": 4.46}, "fit": "3 cells of Cr₃C(010) on 4 of PbSe(111), with [001] along [1-10], in 65.4 Å² and 152 atoms; the film is strained by −2.8% and −3.3% in the plane and +3.3% along its normal", "values": {"electron_barrier_eV": null, "hole_barrier_eV": null, "work_of_separation_J_per_m2": 2.8, "shortest_distance_across_A": 2.44, "interface_dipole_eV": null}, "standard_errors": {"electron_barrier_eV": null, "hole_barrier_eV": null, "interface_dipole_eV": null}, "definitions": {"electron_barrier_eV": "The substrate's conduction edge less the Fermi level.", "hole_barrier_eV": "The Fermi level less the substrate's valence edge.", "work_of_separation_J_per_m2": "The energy to part the interface into two relaxed slabs, with the film still strained.", "shortest_distance_across_A": "The shortest distance between an atom of the substrate and one of the film.", "interface_dipole_eV": "How far joining raises the film's levels against the substrate's, from where a common vacuum level puts them.", "standard_errors": "Rough allowances for tied endings, a field in a slab, charge in r²SCAN's bands or a semimetal's gap on the k-mesh. They aren't statistical, and leave out the method's own error."}, "search": ["the learned potential PET-MAD, with D3's dispersion, relaxed 48 placings of 3 pairs of endings, and has a work of separation of 2.81 J/m² for this one", "PbSe(111) is made neutral by a partly filled outer plane, and ends, before relaxing and in 2 cells of its face, in Pb, Se₂ at 1.8 Å", "Cr₃C ends, before relaxing and in one cell of its face, in Cr₂, Cr₂ at 0.7 Å, Cr₂C₂ at 2.0 Å"], "other_endings": null, "bonding": "shortest distance across 2.44 Å (Cr–Se, the film's atom first); contacts within 1.17 times their covalent radii and 0.7 Å of both atoms' shortest: Cr–Se 21.4 per nm² at 2.44–2.69 Å, Cr–Pb 15.3 per nm² at 2.75–2.94 Å", "structure": {"cell_A": [[-2.173, 3.763, 0.0], [-13.036, -7.526, 0.0], [0.0, 0.0, 50.4]], "symbols": "Pb Se Se Pb Pb Se Se Pb Pb Se Se Pb Pb Se Se Pb Pb Se Se Pb Pb Se Se Pb Pb Se Se Pb Pb Se Se Pb Pb Se Se Pb Pb Se Se Pb Pb Se Se Pb Pb Se Se Pb Pb Se Se Pb Pb Se Se Pb Cr Cr C C Cr Cr Cr Cr Cr Cr C C Cr Cr Cr Cr Cr Cr C C Cr Cr Cr Cr Cr Cr C C Cr Cr Cr Cr Cr Cr C C Cr Cr Cr Cr Cr Cr C C Cr Cr Cr Cr Cr Cr C C Cr Cr Cr Cr Cr Cr C C Cr Cr Cr Cr Cr Cr C C Cr Cr Cr Cr Cr Cr C C Cr Cr Cr Cr Cr Cr C C Cr Cr Cr Cr Cr Cr C C Cr Cr Cr Cr", "substrate_atoms": 56, "positions_from_the_learned_potential_A": [[-4.45, 2.45, 6.6], [-4.28, -2.46, 8.09], [-2.26, 1.2, 7.97], [-2.18, 3.75, 9.91], [-4.4, -0.03, 9.77], [-2.12, -1.22, 11.66], [-6.57, -1.28, 11.6], [-4.35, -2.51, 13.41], [-2.17, 1.25, 13.41], [-0.0, -0.0, 15.18], [-4.35, -0.0, 15.18], [-2.17, -1.25, 16.95], [-6.52, -1.25, 16.95], [-4.35, -2.51, 18.73], [-2.17, 1.25, 18.73], [-0.0, -0.0, 20.5], [-4.35, -0.0, 20.5], [-2.17, -1.25, 22.28], [-6.52, -1.25, 22.28], [-4.35, -2.51, 24.05], [-2.17, 1.25, 24.05], [-15.11, -3.86, 25.87], [-4.46, 0.18, 25.95], [-2.25, -0.98, 27.58], [-6.54, -1.06, 27.69], [-4.46, -2.25, 29.45], [-13.84, -6.07, 30.54], [-3.69, 0.99, 30.02], [-10.97, -1.32, 6.6], [-10.8, -6.23, 8.09], [-8.78, -2.56, 7.97], [-8.7, -0.01, 9.91], [-10.92, -3.79, 9.77], [-8.64, -4.98, 11.66], [-13.09, -5.05, 11.6], [-10.86, -6.27, 13.41], [-8.69, -2.51, 13.41], [-6.52, -3.76, 15.18], [-10.86, -3.76, 15.18], [-8.69, -5.02, 16.95], [-13.04, -5.02, 16.95], [-10.86, -6.27, 18.73], [-8.69, -2.51, 18.73], [-6.52, -3.76, 20.5], [-10.86, -3.76, 20.5], [-8.69, -5.02, 22.28], [-13.04, -5.02, 22.28], [-10.86, -6.27, 24.05], [-8.69, -2.51, 24.05], [-6.55, -3.63, 25.86], [-10.76, -3.95, 25.94], [-10.63, -1.46, 27.58], [-12.88, -5.13, 27.68], [-12.85, -2.74, 29.45], [-7.83, -1.44, 30.54], [-9.67, -3.7, 30.02], [-7.78, -1.47, 43.8], [-9.45, -3.58, 43.8], [-9.72, -1.68, 43.73], [-10.6, -5.15, 43.73], [-11.31, -2.08, 42.7], [-7.4, -3.82, 42.7], [-9.05, -2.29, 41.82], [-10.8, -4.28, 41.82], [-12.54, -2.78, 40.55], [-8.62, -4.54, 40.57], [-10.55, -2.75, 40.55], [-7.6, -2.82, 40.54], [-10.78, -4.29, 39.24], [-9.08, -2.29, 39.24], [-7.39, -3.78, 38.46], [-11.28, -2.02, 38.46], [-7.81, -1.49, 37.16], [-9.56, -3.53, 37.16], [-9.8, -1.55, 37.16], [-10.57, -5.27, 37.16], [-11.28, -2.02, 35.87], [-7.39, -3.78, 35.87], [-9.05, -2.26, 35.05], [-10.79, -4.26, 35.1], [-12.53, -2.77, 33.8], [-8.61, -4.52, 33.71], [-10.55, -2.73, 33.81], [-7.61, -2.75, 33.73], [-10.74, -4.32, 32.59], [-9.12, -2.24, 32.5], [-7.36, -3.78, 31.8], [-11.46, -2.35, 31.67], [-3.43, 1.04, 43.8], [-5.11, -1.07, 43.8], [-5.37, 0.83, 43.73], [-6.26, -2.64, 43.73], [-6.96, 0.43, 42.7], [-3.06, -1.31, 42.7], [-4.71, 0.22, 41.82], [-6.46, -1.77, 41.82], [-8.2, -0.27, 40.55], [-4.28, -2.03, 40.57], [-6.2, -0.24, 40.55], [-3.26, -0.31, 40.54], [-6.44, -1.78, 39.24], [-4.73, 0.22, 39.24], [-3.05, -1.27, 38.46], [-6.93, 0.49, 38.46], [-3.46, 1.02, 37.16], [-5.21, -1.02, 37.16], [-5.46, 0.96, 37.16], [-6.23, -2.76, 37.16], [-6.95, 0.48, 35.88], [-3.04, -1.26, 35.88], [-4.72, 0.29, 35.1], [-6.45, -1.75, 35.06], [-8.19, -0.24, 33.77], [-4.31, -1.97, 33.79], [-6.22, -0.18, 33.83], [-3.28, -0.26, 33.8], [-6.36, -1.73, 32.52], [-4.76, 0.35, 32.58], [-3.41, -1.25, 31.67], [-6.88, 0.51, 31.66], [-12.12, -3.97, 43.8], [-13.8, -6.09, 43.8], [-14.06, -4.19, 43.73], [-1.91, -0.13, 43.73], [-2.62, 2.94, 42.7], [-11.75, -6.33, 42.7], [-13.4, -4.8, 41.82], [-2.11, 0.74, 41.82], [-3.85, 2.24, 40.55], [-12.97, -7.05, 40.57], [-1.86, 2.27, 40.55], [-11.95, -5.33, 40.54], [-2.09, 0.73, 39.24], [-13.42, -4.8, 39.24], [-11.74, -6.29, 38.46], [-2.59, 2.99, 38.46], [-12.15, -4.0, 37.16], [-0.87, 1.49, 37.16], [-14.15, -4.06, 37.16], [-1.88, -0.25, 37.16], [-2.61, 3.0, 35.87], [-11.74, -6.28, 35.88], [-13.42, -4.74, 35.06], [-2.12, 0.8, 35.05], [-3.86, 2.3, 33.71], [-12.98, -7.0, 33.76], [-1.83, 2.28, 33.73], [-11.94, -5.32, 33.82], [-2.14, 0.73, 32.49], [-13.36, -4.66, 32.52], [-11.68, -6.23, 31.66], [-2.59, 3.03, 31.8]], "relaxed_positions_A": [[-4.45, 2.45, 6.6], [-4.28, -2.46, 8.09], [-2.26, 1.2, 7.97], [-2.18, 3.75, 9.91], [-4.4, -0.03, 9.77], [-2.12, -1.22, 11.66], [-6.57, -1.28, 11.6], [-4.35, -2.51, 13.41], [-2.17, 1.25, 13.41], [0.0, 0.0, 15.18], [-4.35, 0.0, 15.18], [-2.17, -1.25, 16.95], [-6.52, -1.25, 16.95], [-4.35, -2.51, 18.73], [-2.17, 1.25, 18.73], [0.0, 0.0, 20.5], [-4.35, 0.0, 20.5], [-2.17, -1.25, 22.28], [-6.52, -1.25, 22.28], [-4.35, -2.51, 24.05], [-2.17, 1.25, 24.05], [-15.15, -3.85, 25.84], [-4.44, 0.13, 25.89], [-2.23, -0.91, 27.61], [-6.51, -1.05, 27.63], [-4.44, -2.29, 29.41], [-13.84, -6.06, 30.53], [-3.7, 0.98, 30.02], [-10.97, -1.32, 6.6], [-10.8, -6.23, 8.09], [-8.78, -2.56, 7.97], [-8.7, -0.01, 9.91], [-10.92, -3.79, 9.77], [-8.64, -4.98, 11.66], [-13.09, -5.05, 11.6], [-10.86, -6.27, 13.41], [-8.69, -2.51, 13.41], [-6.52, -3.76, 15.18], [-10.86, -3.76, 15.18], [-8.69, -5.02, 16.95], [-13.04, -5.02, 16.95], [-10.86, -6.27, 18.73], [-8.69, -2.51, 18.73], [-6.52, -3.76, 20.5], [-10.86, -3.76, 20.5], [-8.69, -5.02, 22.28], [-13.04, -5.02, 22.28], [-10.86, -6.27, 24.05], [-8.69, -2.51, 24.05], [-6.56, -3.68, 25.84], [-10.8, -3.92, 25.88], [-10.58, -1.49, 27.62], [-12.84, -5.12, 27.63], [-12.89, -2.72, 29.41], [-7.81, -1.45, 30.53], [-9.68, -3.71, 30.02], [-7.76, -1.45, 43.79], [-9.44, -3.56, 43.79], [-9.7, -1.66, 43.72], [-10.59, -5.14, 43.72], [-11.3, -2.07, 42.69], [-7.39, -3.8, 42.69], [-9.04, -2.27, 41.8], [-10.79, -4.26, 41.8], [-12.53, -2.77, 40.54], [-8.61, -4.53, 40.55], [-10.54, -2.74, 40.53], [-7.59, -2.81, 40.52], [-10.77, -4.27, 39.23], [-9.06, -2.27, 39.23], [-7.38, -3.77, 38.45], [-11.27, -2.01, 38.45], [-7.79, -1.48, 37.14], [-9.54, -3.51, 37.14], [-9.79, -1.54, 37.15], [-10.56, -5.25, 37.14], [-11.28, -1.97, 35.85], [-7.35, -3.79, 35.84], [-9.03, -2.27, 35.06], [-10.8, -4.22, 35.09], [-12.53, -2.73, 33.78], [-8.6, -4.52, 33.68], [-10.53, -2.71, 33.82], [-7.6, -2.74, 33.75], [-10.76, -4.28, 32.55], [-9.1, -2.22, 32.48], [-7.41, -3.79, 31.78], [-11.49, -2.38, 31.61], [-3.42, 1.06, 43.79], [-5.09, -1.05, 43.79], [-5.36, 0.85, 43.72], [-6.25, -2.63, 43.72], [-6.95, 0.44, 42.69], [-3.05, -1.3, 42.69], [-4.7, 0.24, 41.8], [-6.44, -1.76, 41.8], [-8.19, -0.26, 40.54], [-4.27, -2.02, 40.55], [-6.19, -0.23, 40.53], [-3.25, -0.3, 40.52], [-6.43, -1.77, 39.23], [-4.72, 0.23, 39.23], [-3.04, -1.26, 38.45], [-6.92, 0.5, 38.45], [-3.45, 1.03, 37.14], [-5.2, -1.0, 37.14], [-5.44, 0.97, 37.15], [-6.22, -2.75, 37.14], [-6.94, 0.51, 35.86], [-3.0, -1.27, 35.85], [-4.7, 0.27, 35.09], [-6.45, -1.72, 35.05], [-8.18, -0.22, 33.76], [-4.27, -1.98, 33.78], [-6.19, -0.18, 33.82], [-3.26, -0.25, 33.82], [-6.35, -1.75, 32.5], [-4.73, 0.33, 32.55], [-3.45, -1.25, 31.61], [-6.88, 0.51, 31.65], [-12.11, -3.96, 43.79], [-13.78, -6.07, 43.79], [-14.05, -4.17, 43.72], [-1.9, -0.12, 43.72], [-2.6, 2.95, 42.69], [-11.74, -6.31, 42.69], [-13.39, -4.78, 41.8], [-2.1, 0.75, 41.8], [-3.84, 2.25, 40.54], [-12.96, -7.04, 40.55], [-1.85, 2.28, 40.53], [-11.94, -5.32, 40.52], [-2.08, 0.74, 39.23], [-13.41, -4.78, 39.23], [-11.73, -6.28, 38.45], [-2.58, 3.01, 38.45], [-12.14, -3.99, 37.14], [-0.85, 1.5, 37.14], [-14.13, -4.05, 37.15], [-1.87, -0.24, 37.14], [-2.6, 3.05, 35.84], [-11.72, -6.29, 35.86], [-13.4, -4.75, 35.05], [-2.13, 0.83, 35.06], [-3.86, 2.33, 33.68], [-12.97, -6.99, 33.76], [-1.82, 2.3, 33.75], [-11.93, -5.29, 33.82], [-2.12, 0.74, 32.48], [-13.37, -4.64, 32.5], [-11.68, -6.24, 31.66], [-2.63, 2.99, 31.78]], "largest_force_eV_per_A": 0.054}, "notes_on_the_results": {"warnings": ["PbSe's bare levels, and so the dipole, are those of its partly filled plane, and may be far from a real surface's. So may the line-up, where the crystals hardly bond.", "Spin–orbit coupling may close or invert PbSe's gap, so its edges may be out by a few tenths of an eV.", "The Fermi level has reached r²SCAN's own conduction band, whose carriers hold it back, so the barriers are less sure. The edges are read just behind the relaxed atoms.", "The joined cell has rearranged, moving an atom of Se in PbSe by 1.8 Å, and another search could end elsewhere.", "The crystals have begun to react or mix, and the values include that. These atoms have lost at least half of their shortest bonds to their own crystal, and are bonded to the other: 2 Se of PbSe (from Pb to Cr).", "The comparison with measurements had no search of the whole zone, and took every spin–orbit shift from r²SCAN, so it doesn't test how the edges of PbSe are found here."], "why_null": "Values of electron_barrier_eV, hole_barrier_eV, interface_dipole_eV and other_endings that aren't known to be sound are left out."}, "run_times": ["structure search with the learned potential PET-MAD and D3 (152 atoms): 455 s on 16 vCPUs (AMD EPYC).", "r²SCAN+rVV10 potentials and edges of a bulk crystal in our DFT code (2 atoms): 4 s on 16 vCPUs (AMD EPYC).", "HSE06 band edges of a bulk crystal in our DFT code (2 atoms): 6 s on 16 vCPUs (AMD EPYC).", "r²SCAN+rVV10 relaxation of a slab in our DFT code, 7 runs (56 to 152 atoms): 99 to 989 s each on 16 vCPUs (AMD EPYC).", "r²SCAN+rVV10 single point of a slab in our DFT code, 7 runs (56 to 152 atoms): 97 to 528 s each on 16 vCPUs (AMD EPYC).", "HSE06 band edges of PbSe, at listed points and over the zone, in our DFT code (2 atoms): 9 s on 16 vCPUs (Intel Xeon).", "HSE06 band edges of PbSe over the zone, without and with spin–orbit coupling, each started from r²SCAN, in our DFT code (2 atoms): 41 s on 16 vCPUs (Intel Xeon)."]}